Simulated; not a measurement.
{"series": "The Σ15 (5-12)[11-2] symmetric tilt boundary in diamond crystals", "what_changes": "the crystal", "about": "These values are gathered from the members' own records, and the series may have further members that aren't given here. A pair of members is compared in the methods that have both. The methods disagree on it if two put it in opposite orders, each by more than any stated margin, and it's otherwise too close to tell if one is within that margin. Signs are counted likewise. A percentage is null where the mean size is within the margin. Agreement between methods doesn't show that they're right.", "quantities": [{"quantity": "the boundary's energy, in J/m²", "methods_and_checks": ["DFT at 0 K in the DFT code, on the lowest form that a search with potentials found, but for any that was set aside. r²SCAN relaxed it, and HSE06 and PBEsol are single points, scaled to their own bulk volumes. The parted faces keep the boundary's repeat, with no larger reconstruction, and may keep part of the boundary. A larger repeat or a further search may find a weaker cut. Our energies of semiconductors' boundaries have no lab check, as we found no usable measurement in Si or Ge."], "members": [{"member": "C", "note": "Few or none of the search's random starts led straight to this form, so a lower one may well exist.", "r²SCAN": 4.534, "HSE06": 4.605, "PBEsol": 4.355}, {"member": "Ge", "note": "The grains are distorted even in their middles (an atom's neighbours lie up to 0.19 Å from their places), so the two boundaries interact. ", "r²SCAN": 0.682, "HSE06": 0.679, "PBEsol": 0.585}, {"member": "Si", "note": "The grains are distorted even in their middles (an atom's neighbours lie up to 0.14 Å from their places), so the two boundaries interact. ", "r²SCAN": 0.812, "HSE06": 0.808, "PBEsol": 0.698}], "agreement": {"margin": 0.02, "all methods": {"on_each_member's_sign": {"agree": 3, "disagree": 0}, "on_each_pair's_order": {"agree": 3, "disagree": 0}}, "HSE06 against r²SCAN": {"on_each_member's_sign": {"agree": 3, "disagree": 0}, "on_each_pair's_order": {"agree": 3, "disagree": 0}, "mean_difference": 0.0213, "mean_absolute_difference_as_percent_of_the_mean_size": 1.3, "mean_absolute_difference_in_changes_between_members_as_percent_of_their_mean_size": 1.9}, "PBEsol against r²SCAN": {"on_each_member's_sign": {"agree": 3, "disagree": 0}, "on_each_pair's_order": {"agree": 3, "disagree": 0}, "mean_difference": -0.13, "mean_absolute_difference_as_percent_of_the_mean_size": 6.5, "mean_absolute_difference_in_changes_between_members_as_percent_of_their_mean_size": 2.1}}}, {"quantity": "the work of separation, in J/m²", "methods_and_checks": ["DFT at 0 K in the DFT code, on the lowest form that a search with potentials found, but for any that was set aside. r²SCAN relaxed it, and HSE06 and PBEsol are single points, scaled to their own bulk volumes. The parted faces keep the boundary's repeat, with no larger reconstruction, and may keep part of the boundary. A larger repeat or a further search may find a weaker cut. Our energies of semiconductors' boundaries have no lab check, as we found no usable measurement in Si or Ge."], "members": [{"member": "C", "note": "Few or none of the search's random starts led straight to this form, so a lower one may well exist.", "r²SCAN": 6.02, "HSE06": 6.4, "PBEsol": 6.15}, {"member": "Ge", "note": "The grains are distorted even in their middles (an atom's neighbours lie up to 0.19 Å from their places), so the two boundaries interact. ", "r²SCAN": 1.6, "HSE06": 1.56, "PBEsol": 1.49}, {"member": "Si", "note": "The grains are distorted even in their middles (an atom's neighbours lie up to 0.14 Å from their places), so the two boundaries interact. ", "r²SCAN": 2.32, "HSE06": 2.34, "PBEsol": 2.21}], "agreement": {"margin": 0.04, "all methods": {"on_each_member's_sign": {"agree": 3, "disagree": 0}, "on_each_pair's_order": {"agree": 3, "disagree": 0}}, "HSE06 against r²SCAN": {"on_each_member's_sign": {"agree": 3, "disagree": 0}, "on_each_pair's_order": {"agree": 3, "disagree": 0}, "mean_difference": 0.12, "mean_absolute_difference_as_percent_of_the_mean_size": 4.4, "mean_absolute_difference_in_changes_between_members_as_percent_of_their_mean_size": 9.5}, "PBEsol against r²SCAN": {"on_each_member's_sign": {"agree": 3, "disagree": 0}, "on_each_pair's_order": {"agree": 3, "disagree": 0}, "mean_difference": -0.03, "mean_absolute_difference_as_percent_of_the_mean_size": 3.5, "mean_absolute_difference_in_changes_between_members_as_percent_of_their_mean_size": 5.4}}}, {"quantity": "the excess volume, in Å³/Å²", "methods_and_checks": ["DFT at 0 K in the DFT code, on the lowest form that a search with potentials found, but for any that was set aside. r²SCAN relaxed it, and HSE06 and PBEsol are single points, scaled to their own bulk volumes. The parted faces keep the boundary's repeat, with no larger reconstruction, and may keep part of the boundary. A larger repeat or a further search may find a weaker cut. Our energies of semiconductors' boundaries have no lab check, as we found no usable measurement in Si or Ge."], "members": [{"member": "C", "note": "Few or none of the search's random starts led straight to this form, so a lower one may well exist.", "r²SCAN": 0.2}, {"member": "Ge", "note": "The grains are distorted even in their middles (an atom's neighbours lie up to 0.19 Å from their places), so the two boundaries interact. ", "r²SCAN": 0.24}, {"member": "Si", "note": "The grains are distorted even in their middles (an atom's neighbours lie up to 0.14 Å from their places), so the two boundaries interact. ", "r²SCAN": 0.2}]}]}